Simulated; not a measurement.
{"formula": "InTa2Te4", "space_group": "Imm2", "property": "plasma frequency and Fermi velocity", "method": {"name": "r²SCAN+rVV10", "program": "The DFT code and BoltzTraP2 26.3.1", "known_error": "In our tests on 28 metals, its plasma frequencies missed the measured ones by 13% in the median and were mostly too high, most of all in the magnets Fe and FeSn, at 1.7 and 2.6 times the measured."}, "notes": ["BoltzTraP2 interpolated the bands from 498 irreducible k-points. The sums over the Fermi surface are at 300 K, without spin–orbit coupling. The plasma frequency is Drude's, unscreened. All electrons are taken to have one mean free path λ, which isn't calculated. Correlations that make electrons heavier are left out."], "structure": {"cell": {"a": 3.719, "b": 17.239, "c": 6.423}, "sites": [["In", "2a", 0, 0, 0], ["Ta", "4d", 0, 0.2502, 0.0067], ["Te", "4d", 0, 0.1459, 0.672], ["Te", "4d", 0, 0.3533, 0.6742]], "relaxed_in": "r²SCAN+rVV10", "starting_structure": "a guess, made by putting other elements into another crystal's structure, and relaxing or resizing it with learned potentials"}, "values": {"plasma_frequency_eV": 1.82, "rms_fermi_velocity_1e5_m_per_s": 2.8, "resistivity_times_mean_free_path_1e-16_ohm_m2": 43.3, "lowest_plasma_frequency_eV": 0.6, "highest_plasma_frequency_eV": 2.45, "resistivity_times_mean_free_path_along_best_axis_1e-16_ohm_m2": 24.1, "resistivity_times_mean_free_path_along_worst_axis_1e-16_ohm_m2": 349}, "ground_state": {"method": "r²SCAN+rVV10", "program": "dft", "energy_above_hull_meV_per_atom": 94, "magnetic_order": "none"}, "notes_on_the_results": {"notes": ["The plasma frequency is 2.45 eV along c, 1.90 along a and 0.60 along b, with a root mean square of 1.82. On their own k-mesh, these sums have 0.48 states per eV and atom at the Fermi level.", "The resistivity times λ is 24.1 × 10⁻¹⁶ Ω m² along c, 40.3 along a and 349 along b, with a harmonic mean of 43.3."]}, "run_times": {"this_property": ["r²SCAN+rVV10 single point with band energies, 5 runs (7 atoms, 240 k-points): from 10 s (bands at 76 k-points) to 25 s (bands at 320 k-points) on 16 vCPUs, summing to 86 s.", "BoltzTraP2, band interpolation and Boltzmann transport, 3 runs (7 atoms, 3 bands): from 2 s (181 irreducible k-points) to 3 s (498 irreducible k-points) on 4 vCPUs (Intel Xeon), summing to 8 s.", "Together these used 23 vCPU-minutes."]}}